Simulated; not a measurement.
{"formula": "Mg3In11", "space_group": "Immm", "property": "relaxed structure and formation energy", "method": {"name": "r²SCAN", "program": "dft", "known_error": "On alloys and other crystals with few anions or none in our tests, it missed measured formation enthalpies by 0.05 eV per atom and volumes by 1.5% on average. Its competing phases and elements may have used any of our builds. Put on one zero, their energies agreed within 0.13 meV per atom in nine of ten, but about one magnetic run in fifty ended in another state."}, "notes": ["The hull is built from a list of measured and predicted phases of these elements, in the same method. Most of those were relaxed by a learned potential and then loosely by DFT, which in a few left the potential's cell as it was.", "The states at the Fermi level are averaged over about 0.1 eV.", "A label such as Mg1 counts that element's sites, in the structure's order.", "The formation energy is relative to hcp Mg and tetragonal In."], "caution": "Some of these results are doubtful; see the notes after them.", "structure": {"cell": {"a": 4.53, "b": 14.191, "c": 11.252}, "sites": [["Mg", "2a", 0, 0, 0], ["Mg", "4i", 0, 0, 0.2861], ["In", "2d", 0.5, 0, 0.5], ["In", "4h", 0, 0.145, 0.5], ["In", "8l", 0, 0.2591, 0.1464], ["In", "8l", 0, 0.3915, 0.3631]], "relaxed_in": "r²SCAN", "before_relaxation": {"source": "a guess, made by putting other elements into another crystal's structure, and relaxing or resizing it with learned potentials", "space_group": "Immm", "cell": {"a": 4.405, "b": 12.001, "c": 13.739}, "sites": [["Mg", "2a", 0, 0, 0], ["Mg", "4i", 0, 0, 0.2583], ["In", "2d", 0.5, 0, 0.5], ["In", "4h", 0, 0.1639, 0.5], ["In", "8l", 0, 0.3103, 0.166], ["In", "8l", 0, 0.3749, 0.3775]]}}, "values": {"formation_energy_eV_per_atom": -0.008, "energy_above_hull_meV_per_atom": 64, "cohesive_energy_eV_per_atom": 2.26, "band_gap_eV": 0.0, "states_at_fermi_level_per_eV_per_atom": 0.39, "unenhanced_sommerfeld_coefficient_mJ_per_K2_per_mol_of_atoms": 0.93, "density_g_per_cm3": 6.13, "volume_Å3_per_atom": 25.83, "magnetic_order": "none", "dimensions_of_bonding": 3, "is_polar": false, "nearest_neighbours_Å": {"In–In": 3.06, "Mg–In": 3.14}, "neighbours": {"Mg1": "8 In at 3.14 Å and 2 Mg at 3.22 Å", "Mg2": "8 In (2 at 3.17, 4 at 3.21 and 2 at 3.31 Å) and 1 Mg at 3.22 Å", "In1": "4 In at 3.06 Å and 4 Mg at 3.31 Å", "In2": "6 In (2 at 3.06 and 4 at 3.11 Å) and 2 Mg at 3.17 Å", "In3": "8 In at 3.08 to 3.29 Å", "In4": "5 In (3 at 3.08 and 2 at 3.12 Å) and 4 Mg (2 at 3.14 and 2 at 3.21 Å)"}, "lowest_mixture_of_other_formulas": [{"formula": "Mg2In5", "space_group": "P4/mbm", "share_of_atoms": 0.75, "formation_energy_eV_per_atom": -0.096, "structure_is_by_analogy": true}, {"formula": "In", "share_of_atoms": 0.25}], "energy_above_that_mixture_meV_per_atom": 64}, "notes_on_the_results": {"notes": ["DFT reaches this structure both by itself and after a learned potential has taken the relaxation's first steps. No distortion of lower symmetry was looked for, except any that an order of spins or orbitals brings, so the crystal may be unstable against one.", "The crystal's relaxation moved far from the starting structure.", "Another structure of this formula, one built by analogy with a form of Sr₃In₁₁, in space group Immm too but with its atoms arranged differently, lies 17 meV per atom above the crystal.", "No moments survive from a start with parallel spins."]}, "run_times": {"relaxation_and_ground_state": ["The learned potential PET-MAD, first guess at the structure, which DFT may not use (14 atoms): 19 s on 4 vCPUs (AMD EPYC).", "r²SCAN single point, 3 runs (14 atoms): from 12 s (96 k-points, light settings) to 30 s (24 k-points, spin-polarised) on 4 vCPUs (Intel Xeon), summing to 69 s.", "r²SCAN single point, 2 runs (14 atoms): 5 s (96 k-points, spin-polarised, light settings) and 12 s (288 k-points) on 16 vCPUs.", "r²SCAN relaxation, 7 runs (14 atoms): from 4 s (48 k-points, 4 steps) to 21 s (135 k-points, 13 steps) on 16 vCPUs, summing to 95 s.", "r²SCAN single point with band energies (14 atoms, 135 k-points, bands at 126 k-points): 13 s on 16 vCPUs (AMD EPYC).", "Together these used 39 vCPU-minutes."]}}